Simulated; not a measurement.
{"series": "Core-level shifts of the host's atoms around a guest on a site of O next to C on a site of O in monoclinic ZrO₂", "what_changes": "the guest and the charge, and with them at times the shape or the kind of site", "about": "These values are gathered from the members' own records, and the series may have further members that aren't given here. A pair of members is compared in the methods that have both. The methods disagree on it if two put it in opposite orders, each by more than any stated margin, and it's otherwise too close to tell if one is within that margin. Signs are counted likewise. A percentage is null where the mean size is within the margin. Agreement between methods doesn't show that they're right.", "quantities": [{"quantity": "the Zr 3d shift of the defect's own Zr, or else of the one whose bonds it changes most, or if our count of bonds finds none, of the one within 5.5 Å that has the largest initial-state shift, against its own site in the perfect crystal (or, if it's on none, the mean of the sites), in eV", "methods_and_checks": ["Each is a ΔSCF shift in VASP, with a whole core hole, on r²SCAN's structure in a cell of 144 sites, and is positive for a higher binding energy. A small v is a vacancy. This method missed its lab check: r²SCAN's shifts of hosts' atoms were a mean 56% off those measured for the same bonds at surfaces, at interfaces and in films, mostly too large at charged defects and too small at neutral ones, and its shifts of guests were 89% off. That of Si–H in silicon had the wrong sign, and no metal's line was checked."], "members": [{"member": "C_O–C_O(+2)", "note": "The Zr is on or near a site of its own, 2.4 Å from the nearest part of the defect, and has 5 O at 2.04 to 2.14 Å and 2 C at 2.36 to 2.38 Å. The site of O that holds C is of kind 2 of 2, which has 3 Zr at 2.05 to 2.16 Å in the perfect crystal. The site of O that holds C is of kind 2 of 2, which has 3 Zr at 2.05 to 2.16 Å in the perfect crystal.", "r²SCAN": 0.37, "HSE06": 0.4, "PBEsol": 0.36}, {"member": "C_O–C_O(-2)", "note": "The Zr is on or near a site of its own, 2.1 Å from the nearest part of the defect, and has 5 O at 2.04 to 2.51 Å and 2 C at 2.13 to 2.19 Å. The site of O that holds C is of kind 1 of 2, which has 4 Zr at 2.15 to 2.27 Å in the perfect crystal. The site of O that holds C is of kind 2 of 2, which has 3 Zr at 2.05 to 2.16 Å in the perfect crystal. With the hole the far atoms feel only part of the charge that they do of a hole in the perfect crystal (71% in r²SCAN and 73% in PBEsol). So some charge may have fallen towards that hole, or another final state may lie close by, and this shift is less sure.", "r²SCAN": -2.17, "HSE06": -2.31, "PBEsol": -2.0}, {"member": "C_O–C_O(0)", "note": "The Zr is on or near a site of its own, 2.2 Å from the nearest part of the defect, and has 5 O at 2.03 to 2.45 Å and 2 C at 2.16 to 2.21 Å. The site of O that holds C is of kind 1 of 2, which has 4 Zr at 2.15 to 2.27 Å in the perfect crystal. The site of O that holds C is of kind 2 of 2, which has 3 Zr at 2.05 to 2.16 Å in the perfect crystal.", "r²SCAN": -1.51, "HSE06": -1.63, "PBEsol": -1.35}], "agreement": {"margin": 0.1, "all methods": {"on_each_member's_sign": {"agree": 3, "disagree": 0}, "on_each_pair's_order": {"agree": 3, "disagree": 0}}, "HSE06 against r²SCAN": {"on_each_member's_sign": {"agree": 3, "disagree": 0}, "on_each_pair's_order": {"agree": 3, "disagree": 0}, "mean_difference": -0.0767, "mean_absolute_difference_as_percent_of_the_mean_size": 7.2, "mean_absolute_difference_in_changes_between_members_as_percent_of_their_mean_size": 6.7}, "PBEsol against r²SCAN": {"on_each_member's_sign": {"agree": 3, "disagree": 0}, "on_each_pair's_order": {"agree": 3, "disagree": 0}, "mean_difference": 0.107, "mean_absolute_difference_as_percent_of_the_mean_size": 8.4, "mean_absolute_difference_in_changes_between_members_as_percent_of_their_mean_size": 7.1}}}]}